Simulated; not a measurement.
{"material": "a (110) superlattice of perovskite CaTiO₃ and CaHfO₃, with 1 and 1 planes of cations in turn, stress-free", "wanted": "its energy against competing phases", "series": ["a (110) superlattice of perovskite CaTiO₃ and another oxide, with 1 and 1 planes of cations in turn, stress-free: that oxide changes", "a (hkl) superlattice of perovskite CaTiO₃ and CaHfO₃, with 1 and 1 planes of cations in turn, stress-free: the layers' plane changes"], "method": "Plane-wave PAW DFT in VASP 6.6.1 (a patched build, r10), at 0 K and without spin, in a neutral periodic cell, Ca₈Ti₄Hf₄O₂₄. It has a cutoff of 600 eV, mostly the GW potentials, a correction for Pulay stress, and 8 k-points, moved a quarter of a step off Γ. The learned potential PET-MAD searched for distortions from 34 shaken starts, and PBEsol relaxed its lowest 3 minima and went on from the lowest. Each functional relaxed the atoms and the lattice itself, and went on downhill wherever a vibration at Γ was unstable, alone or with a strain, whose stiffness was taken from the learned potential. So only distortions with this cell's period were tried. PBEsol then relaxed the cell again from forms in which some or all of its oppositely polarised chains of octahedra were made parallel. None ended in another form of this phase that was clearly lower. Each other phase has its own search and relaxations, in a cell and on a k-mesh of its own. HSE06's energies are for the r²SCAN+rVV10 structures, as PBEsol's on a fine k-mesh plus the hybrid's change from it on a coarse one.", "definitions": "A formula unit is that of the undoped host, CaTiO₃, with its share of any added or missing atoms. Energies have no zero-point or thermal part, and no surfaces. A cell's framework is the bonds of the cations on Ti's sites, up to 1.3 times each one's mean length. The cell counts as its phase while it keeps most of the ideal framework's bonds, gains few others, and keeps roughly its shape, so it may be tilted, distorted, or rebuilt around a dopant. Coordinations are Hoppe's effective ones. Other compounds of these elements, which weren't tried, may lie lower.", "known_errors": ["These energies have no check against measurements for such oxides.", "No superlattice has a check against measurements.", "In four cases, finer k-meshes moved these energies by up to 1.5 meV per formula unit (6% of that difference), and HSE06's by up to 4 meV (1% of that one).", "The learned potential slightly favours polar forms. Of the first 135 cells that were searched again from another seed, two ended lower, by 1 and 4 meV per formula unit. "], "a_formula_unit_could_split_into": {"perovskite CaTiO₃": 0.5, "perovskite CaHfO₃": 0.5}, "its energy over the compounds into which it could split, in meV per formula unit": {"r²SCAN+rVV10": 80.9, "PBEsol": 74.8, "LDA": 89.4, "HSE06": 72.6, "methods_agree_on_the_sign": "yes"}, "each_phase_in_r²SCAN+rVV10": {"perovskite": {"space_group": "P2_1/c", "a_b_c_A": [3.887, 3.885, 3.949], "volume_per_formula_unit_A3": 59.62, "mean_bond_A_and_coordination": {"Ca": [2.439, 6.7], "Hf": [2.066, 6.0], "Ti": [1.938, 5.2]}, "framework's_bonds": {"ideal": 48, "lost": 0, "new": 0}, "largest_shift_from_an_ideal_site_A": 0.59, "HSE06_gap_eV": 5.05}, "perovskite CaTiO₃": {"space_group": "Pnma", "a_b_c_A": [3.813, 3.813, 3.802], "volume_per_formula_unit_A3": 55.25, "mean_bond_A_and_coordination": {"Ca": [2.462, 7.7], "Ti": [1.953, 6.0]}, "framework's_bonds": {"ideal": 24, "lost": 0, "new": 0}, "largest_shift_from_an_ideal_site_A": 0.44, "HSE06_gap_eV": 3.97}, "perovskite CaHfO₃": {"space_group": "Pnma", "a_b_c_A": [3.98, 3.98, 3.971], "volume_per_formula_unit_A3": 62.87, "mean_bond_A_and_coordination": {"Ca": [2.443, 6.4], "Hf": [2.079, 6.0]}, "framework's_bonds": {"ideal": 24, "lost": 0, "new": 0}, "largest_shift_from_an_ideal_site_A": 0.62, "HSE06_gap_eV": 6.17}}, "run_times": ["a search with the learned potential PET-MAD, 3 runs (20 to 40 atoms): 56 to 160 s each on 16 vCPUs (AMD EPYC, Intel Xeon).", "PBEsol relaxation in VASP, 6 runs (40 atoms): 253 to 1,425 s each on 32 vCPUs (AMD EPYC, Intel Xeon).", "PBEsol forces on displaced atoms in VASP, 4 runs (40 atoms): 1,613 to 1,856 s each on 32 vCPUs (AMD EPYC).", "r²SCAN+rVV10 relaxation in VASP (40 atoms): 879 s on 32 vCPUs (AMD EPYC).", "PBEsol permittivity and Born charges by perturbation theory in VASP, 2 runs (40 atoms): 1,432 to 1,612 s each on 32 vCPUs (AMD EPYC, Intel Xeon).", "r²SCAN+rVV10 forces on displaced atoms in VASP, 4 runs (40 atoms): 601 to 1,212 s each on 32 vCPUs (AMD EPYC, Intel Xeon).", "r²SCAN+rVV10 relaxation under constant forces in VASP (40 atoms): 1,619 s on 32 vCPUs (AMD EPYC).", "PBEsol relaxation under constant forces in VASP (40 atoms): 348 s on 32 vCPUs (AMD EPYC).", "LDA relaxation in VASP (40 atoms): 391 s on 32 vCPUs (Intel Xeon).", "LDA forces on displaced atoms in VASP, 3 runs (40 atoms): 255 to 1,257 s each on 32 vCPUs (AMD EPYC).", "LDA permittivity and Born charges by perturbation theory in VASP (40 atoms): 1,420 s on 32 vCPUs (AMD EPYC).", "LDA relaxation under constant forces in VASP (40 atoms): 227 s on 32 vCPUs (Intel Xeon).", "r²SCAN+rVV10 levels on a fine mesh in VASP (40 atoms): 922 s on 32 vCPUs (AMD EPYC).", "PBEsol levels on a fine mesh in VASP, 2 runs (40 atoms): 562 to 1,049 s each on 32 vCPUs (AMD EPYC, Intel Xeon).", "LDA levels on a fine mesh in VASP (40 atoms): 324 s on 32 vCPUs (AMD EPYC).", "HSE06 single point in VASP, 3 runs (20 to 40 atoms): 391 to 1,218 s each on 32 vCPUs (AMD EPYC).", "dielectric-dependent hybrid single point in VASP (40 atoms): 1,239 s on 32 vCPUs (AMD EPYC).", "PBEsol relaxation in VASP, 4 runs (20 atoms): 103 to 194 s each on 16 vCPUs (AMD EPYC, Intel Xeon).", "PBEsol forces on displaced atoms in VASP, 4 runs (20 atoms): 459 to 638 s each on 16 vCPUs (AMD EPYC, Intel Xeon).", "r²SCAN+rVV10 relaxation in VASP, 2 runs (20 atoms): 630 to 703 s each on 16 vCPUs (AMD EPYC).", "PBEsol permittivity and Born charges by perturbation theory in VASP, 2 runs (20 atoms): 519 to 872 s each on 16 vCPUs (AMD EPYC).", "r²SCAN+rVV10 forces on displaced atoms in VASP, 5 runs (20 atoms): 498 to 1,066 s each on 16 vCPUs (AMD EPYC, Intel Xeon).", "LDA relaxation in VASP, 2 runs (20 atoms): 141 to 231 s each on 16 vCPUs (AMD EPYC).", "LDA forces on displaced atoms in VASP, 4 runs (20 atoms): 151 to 623 s each on 16 vCPUs (AMD EPYC).", "PBEsol levels on a fine mesh in VASP, 2 runs (20 atoms): 107 to 204 s each on 16 vCPUs (AMD EPYC, Intel Xeon)."]}